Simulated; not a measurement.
{"film": "amorphous In–Ga–Zn oxide (In:Ga:Zn = 2:1:3)", "defect": "an oxygen vacancy", "series": "Oxygen vacancies in amorphous In–Ga–Zn oxide (In:Ga:Zn = 2:1:3), from site to site", "method": "Plane-wave PAW DFT in our DFT code, at the one k-point (¼, ¼, ¼) and at the film's own fixed lattice. r²SCAN found the structures, with the middle of a smooth cutoff at 330 eV in the searches and then at 540 eV. HSE06, DD-PBE0 and HISS are single points at those structures, at 510 eV. DD-PBE0 has 1/ε∞ = 0.26 of exact exchange, by the film's calculated ε∞, and HISS is a double range-separated hybrid. An even number of electrons was relaxed without spin, and then tested for a lower magnetic state in r²SCAN, but in the hybrids only at saddles with a narrow gap. \"HSE06, relaxed\" is no single point, but has each structure converged again in HSE06. At each charge DFT relaxed starting structures about the site, and for a full shell that stayed there a learned potential proposed more. The lowest form at the site was taken, which needn't be the lowest in the cell. Where hops were searched, it then settled, step by step, into any lower minimum that it reaches with its electrons kept, either over less than 0.2 eV or, if that minimum is no hop away, by a way no higher than its lowest hop. Values are for the settled form unless they say otherwise. A vacancy lies at that O site of the perfect film which is left over when all O are matched to those by the least movement, so it can move while trapped electrons stay on some of the same metals. An ionised one often settles at another site, and its main level then includes that move. Annealing, which wasn't done, would let an ionised one find lower sites and the glass close up further about it, and so raise its levels. A hop moves an O or H by over 1.5 Å to another site, or changes what an H is bonded to. It keeps any trapped electrons at every minimum and saddle on its way, and in r²SCAN has a barrier back of at least 0.15 eV. Its barrier is r²SCAN's highest saddle over the start, with no zero-point energy or correction for images. Where it has several, those within 0.1 eV of that one were tested too, and some lower ones, as where its prefactor is large. Its rate adds the waiting time over any of them that lengthens the wait by a quarter or more in some method. An untested one may still be the slowest. A rate is along that one way, and counts no time in any minimum but the start. A hop's end may fall further. A single hop may be undone, so these aren't the activation energies of diffusion. Climbing-image nudged elastic bands (NEBs) ran towards the likeliest neighbouring minima. A saddle was sought at each hump, and any that converged was relaxed down both sides, until saddles, or NEBs with no hump, joined the two ends, or a few rounds had run. The lowest hops found are given, with each sort of end in turn. Rates are from harmonic transition-state theory with quantum modes and no thermal expansion, times Skodje and Truhlar's tunnelling factor for a parabolic barrier. A prefactor is one saddle's rate divided by exp(−barrier/kT), so it includes the zero-point energy, which the barrier leaves out. Every method's rate has r²SCAN's prefactor, in which any other mode within 15 cm⁻¹ of zero counts as 15. The modes are the whole cell's, at the lower cutoff. Structures and charges are r²SCAN's. In, Ga and Zn count as bonded to O within 2.65, 2.35 and 2.5 Å, and to H within 2.45, 2.2 and 2.25. A bond to O is broken or made if it passes that by 0.15 Å on both sides. Coordinates are in Å from the O, the vacant site, the H or the middle of two H.", "film's_making": "The film is modelled by 7 cubic, periodic and stoichiometric cells of 162 atoms, with no surface and no hydrogen of their own. A learned potential cooled each from a melt, at 10 K/ps from 1,900 to 700 K, at no pressure. 3 more of this film's cells were dropped for beginning to crystallise. r²SCAN relaxed the cells to zero pressure, though a cube keeps a shear stress of about 1 GPa, and aged them: it put a vacancy (neutral, and +2) or a proton at each O, or a hydride beside each metal atom, relaxed, undid that and relaxed again, and kept any form that was over 0.04 eV lower with no O–O or metal–metal bond. A wider search can still find lower ones. A sputtered or ALD film isn't made so, and its structure may differ.", "known_errors": "At 34 sites r²SCAN's search was repeated with twice the effort and another seed. Of their 50 lowest barriers, 37 stayed within 0.05 eV. The rest moved by a median of 24%, and three several-fold, mostly as the defect began in another form. At the full cutoff and with opposite finite differences, 12 hops' r²SCAN prefactors moved by 0.08 of a decade (root mean square; 20%), but the harmonic approximation itself wasn't tested. Converged again in cells eight times as large, in r²SCAN at the lower cutoff, 61 barriers moved by 0.10 eV (root mean square; 12% of their mean), and most where the defect rearranges the film widely. Nine more had saddles whose filled level lay over r²SCAN's conduction edge or within 0.3 eV of it, and at least four of those ionised. Even with their electrons kept at the defect, the nine fell by 25% on average (17% in HSE06 at those structures), and two by over 75%. At the same structures, 31 r²SCAN barriers differed in VASP by 0.05 eV (root mean square; 6%). Against the RPA at the same structures, 36 barriers of defects with H were on average 12% lower in r²SCAN, and 7 to 8% in HSE06 and DD-PBE0, while HISS's scattered by 12%. For 24 of bare vacancies, the root mean square difference was 5% in HSE06 and DD-PBE0, 10% in r²SCAN and 14% in HISS. ", "lab_check": "We found no measured barrier or rate that is known to be this defect's, so these values are unchecked. Models of films' anneals and transistors' drift that were built on like calculations have missed their tests against measurements.", "cell": {"atoms": "In24 Ga12 Zn36 O90", "side_Å": 12.76, "film's_density_g/cm³": 6.06}, "site": "cell 7, site 161 (In2Zn2), an O that was chosen at random, apart from its cell's others", "charges": [{"charge": "+2", "start": {"vacant_O_site_in_the_perfect_film": {"its_metals_(and_how_many_O_each_has)": "Zn at 1.98 Å (4 O), Zn at 2.08 Å (5 O), In at 2.17 Å (6 O), In at 2.22 Å (6 O)", "Bader_charge_e": -1.29, "electron's_potential_energy_over_the_mean_at_O_eV": 0.21}}, "search": "12 relaxations at neighbouring places, 36 NEBs and 34 saddles", "hops": [{"hop": "the vacancy moves", "saddles_on_the_way": 1, "film's_change": {"furthest_move": "O by 2.48 Å", "move_over_0.5_Å": "3 O, 2 In and 2 Zn", "bonds_broken": "7 In–O and 2 Zn–O", "bonds_made": "3 In–O and 1 Zn–O"}, "saddle": {"its_unstable_mode_moves_most": "O", "moving_O's_metals": "Zn at 1.97 Å (4 O), In at 2.12 Å (5 O), In at 2.60 Å (5 O)", "atoms_within_3.5_Å_of_the_moving_O_xyz": "O 0.00 0.00 0.00; Zn -1.15 -1.51 0.51; In 1.35 1.14 1.16; In 1.98 -0.78 -1.49; O 2.05 1.35 -0.96; In 0.16 2.30 -1.31; In -2.02 1.52 0.84; O -0.03 2.68 0.86; O 0.34 -1.76 -2.25; O -2.87 -0.33 0.36; O -0.65 -1.85 2.41; O 1.40 0.24 3.00; Ga -0.32 -0.30 3.39; O -1.52 1.05 2.90", "imaginary_wavenumber_cm⁻¹": 141}, "end": {"metals_about_the_emptied_site": "In3Zn"}, "end_over_the_start_eV": {"r²SCAN": -0.72, "HSE06": -0.64, "DD-PBE0": -0.64, "HISS": -0.63, "HSE06, relaxed": -0.65}, "barrier_eV": {"r²SCAN": 0.27, "HSE06": 0.29, "DD-PBE0": 0.29, "HISS": 0.29, "HSE06, relaxed": 0.29}, "barrier's_range_across_methods": {"eV": 0.02, "percent_of_their_mean": 7}, "zero-point_change_eV": 0.0, "rates": {"100 °C": {"prefactor_THz": 3.9, "log10_of_the_rate_per_second": {"r²SCAN": 8.9, "HSE06": 8.7, "DD-PBE0": 8.7, "HISS": 8.7, "HSE06, relaxed": 8.7}, "range_in_decades": 0.3}, "250 °C": {"prefactor_THz": 4.1, "log10_of_the_rate_per_second": {"r²SCAN": 10.0, "HSE06": 9.8, "DD-PBE0": 9.8, "HISS": 9.8, "HSE06, relaxed": 9.8}, "range_in_decades": 0.2}, "400 °C": {"prefactor_THz": 4.2, "log10_of_the_rate_per_second": {"r²SCAN": 10.6, "HSE06": 10.5, "DD-PBE0": 10.5, "HISS": 10.4, "HSE06, relaxed": 10.4}, "range_in_decades": 0.2}}}, {"hop": "the vacancy moves", "saddles_on_the_way": 2, "at_the_highest": "a rearrangement on the way", "film's_change": {"furthest_move": "O by 2.73 Å", "move_over_0.5_Å": "6 O, 1 Ga, 3 Zn and 2 In", "bonds_broken": "3 In–O, 1 Ga–O and 4 Zn–O", "bonds_made": "3 In–O, 1 Ga–O and 3 Zn–O"}, "saddle": {"its_unstable_mode_moves_most": "Zn", "moving_O's_metals": "Zn at 2.02 Å (4 O), In at 2.08 Å (5 O), Zn at 2.17 Å (4 O)", "atoms_within_3.5_Å_of_the_moving_O_xyz": "O 0.00 0.00 0.00; Zn 0.04 -0.40 1.98; In 0.13 1.38 -1.54; Zn 1.26 -1.76 -0.19; Zn -2.56 0.61 0.02; O 0.17 -2.32 1.36; O -1.79 0.54 -2.19; O 1.89 0.50 2.32; O 2.11 2.22 -0.60; Zn -1.67 -2.65 0.73; O -2.96 -1.34 -0.13; Zn -2.24 -1.38 -1.98; O -2.68 0.42 2.06; Zn 2.15 2.25 1.43", "imaginary_wavenumber_cm⁻¹": 58}, "end": {"metals_about_the_emptied_site": "InGaZn"}, "end_over_the_start_eV": {"r²SCAN": 0.06, "HSE06": -0.04, "DD-PBE0": -0.05, "HISS": -0.2, "HSE06, relaxed": -0.05}, "barrier_eV": {"r²SCAN": 0.87, "HSE06": 0.8, "DD-PBE0": 0.8, "HISS": 0.79, "HSE06, relaxed": 0.78}, "barrier's_range_across_methods": {"eV": 0.09, "percent_of_their_mean": 11}, "zero-point_change_eV": 0.01, "other_saddles_that_slow_it": [{"over_r²SCAN's_highest_eV": {"r²SCAN": -0.05, "HSE06": -0.06, "DD-PBE0": -0.06, "HISS": -0.06}, "imaginary_wavenumber_cm⁻¹": 69, "zero-point_change_eV": 0.02, "prefactor_THz": {"100 °C": 0.84, "250 °C": 0.92, "400 °C": 0.95}}], "rates": {"100 °C": {"prefactor_THz": 2.9, "log10_of_the_rate_per_second": {"r²SCAN": 0.5, "HSE06": 1.5, "DD-PBE0": 1.4, "HISS": 1.5, "HSE06, relaxed": 1.7}, "range_in_decades": 1.2}, "250 °C": {"prefactor_THz": 3.1, "log10_of_the_rate_per_second": {"r²SCAN": 3.8, "HSE06": 4.5, "DD-PBE0": 4.5, "HISS": 4.5, "HSE06, relaxed": 4.7}, "range_in_decades": 0.9}, "400 °C": {"prefactor_THz": 3.2, "log10_of_the_rate_per_second": {"r²SCAN": 5.6, "HSE06": 6.2, "DD-PBE0": 6.2, "HISS": 6.2, "HSE06, relaxed": 6.3}, "range_in_decades": 0.7}}, "notes": ["Its rates count the other saddle given too, while the barrier and the prefactor beside them are those of r²SCAN's highest alone. A height over it is from single points at both saddles, as the search left them, with spin tested only at a narrow gap. Relaxed HSE06 takes HSE06's."]}, {"hop": "the vacancy moves", "saddles_on_the_way": 1, "film's_change": {"furthest_move": "O by 2.90 Å", "move_over_0.5_Å": "6 O, 1 Ga, 4 Zn and 2 In", "bonds_broken": "4 In–O, 1 Ga–O and 8 Zn–O", "bonds_made": "4 In–O, 1 Ga–O and 6 Zn–O"}, "saddle": {"its_unstable_mode_moves_most": "O", "moving_O's_metals": "Ga at 1.81 Å (4 O), In at 2.04 Å (5 O), Zn at 2.31 Å (5 O)", "atoms_within_3.5_Å_of_the_moving_O_xyz": "O 0.00 0.00 0.00; Ga -0.19 -0.49 -1.74; In -1.10 -0.61 1.61; Zn -1.17 1.83 -0.80; O 0.76 0.78 2.34; O -1.97 0.28 -1.84; Zn 0.73 2.40 1.19; O 1.42 0.10 -2.49; O -1.30 2.39 1.15; O 0.68 2.81 -0.75; In 2.53 -0.06 1.67; O 0.07 -2.21 -2.28; O -0.25 -2.29 2.25; Zn -3.12 -0.92 -0.86; O 3.10 1.32 0.25; In 2.37 1.79 -1.67", "imaginary_wavenumber_cm⁻¹": 74}, "end": {"metals_about_the_emptied_site": "InGaZn"}, "end_over_the_start_eV": {"r²SCAN": -0.82, "HSE06": -0.93, "DD-PBE0": -0.95, "HISS": -1.17, "HSE06, relaxed": -0.94}, "barrier_eV": {"r²SCAN": 0.93, "HSE06": 0.97, "DD-PBE0": 0.98, "HISS": 1.08, "HSE06, relaxed": 0.96}, "barrier's_range_across_methods": {"eV": 0.15, "percent_of_their_mean": 15}, "zero-point_change_eV": -0.02, "rates": {"100 °C": {"prefactor_THz": 31.0, "log10_of_the_rate_per_second": {"r²SCAN": 0.9, "HSE06": 0.4, "DD-PBE0": 0.3, "HISS": -1.1, "HSE06, relaxed": 0.6}, "range_in_decades": 2.0}, "250 °C": {"prefactor_THz": 31.0, "log10_of_the_rate_per_second": {"r²SCAN": 4.5, "HSE06": 4.2, "DD-PBE0": 4.1, "HISS": 3.1, "HSE06, relaxed": 4.3}, "range_in_decades": 1.4}, "400 °C": {"prefactor_THz": 31.0, "log10_of_the_rate_per_second": {"r²SCAN": 6.5, "HSE06": 6.2, "DD-PBE0": 6.2, "HISS": 5.4, "HSE06, relaxed": 6.3}, "range_in_decades": 1.1}}}]}, {"charge": "0", "start": {"vacant_O_site_in_the_perfect_film": {"its_metals_(and_how_many_O_each_has)": "Zn at 1.98 Å (4 O), Zn at 2.08 Å (5 O), In at 2.17 Å (6 O), In at 2.22 Å (6 O)", "Bader_charge_e": -1.29, "electron's_potential_energy_over_the_mean_at_O_eV": 0.21}, "trapped_electrons": {"of_the_highest_filled_level": "In with 4 O has 23% (and gains 0.81 e), Zn with 3 O has 12% (and gains 0.26 e), In with 5 O has 4% (and gains 0.14 e)", "closest_of_those_metals": "In–In at 2.88 Å, against 3.21 in the perfect film"}}, "search": "13 relaxations at neighbouring places, 12 NEBs and 19 saddles", "ionising": "It can give electrons to the conduction band. In r²SCAN the lowest such way found has its top 0.16 eV over the start. That is only an upper bound, and has no rate, since the band lies well over its true edge at this k-point.", "hops": "None with a converged saddle and its electrons trapped all the way was found within about 3.5 eV, which doesn't show that there is none."}], "note_on_the_runs": "A run of rough relaxations has up to four, with the time of all and the steps of the longest.", "run_times": ["rough r²SCAN relaxations of a search, in our DFT code, 7 runs (161 atoms): 83 to 668 s each on 4 vCPUs (AMD EPYC, Intel Xeon).", "rough r²SCAN bands, with their saddles and descents, in our DFT code, 45 runs (161 atoms): 93 to 3,105 s each on 8 vCPUs (AMD EPYC, Intel Xeon).", "rough r²SCAN bands, with their saddles and descents, in our DFT code, 3 runs (161 atoms): 729 to 1,052 s each on 4 vCPUs (AMD EPYC).", "r²SCAN saddle search and single point, in our DFT code, 4 runs (161 atoms): 428 to 632 s each on 8 vCPUs (Intel Xeon).", "single points in HSE06, DD-PBE0, HISS, with the search for lower states, in our DFT code, 6 runs (161 atoms): 41 to 65 s each on one H100.", "HSE06 saddle search and single point, in our DFT code, 3 runs (161 atoms): 36 to 44 s each on one H100.", "r²SCAN relaxation and single point, in our DFT code, 3 runs (161 atoms): 349 to 484 s each on 8 vCPUs (Intel Xeon).", "HSE06 relaxation and single point, in our DFT code, 3 runs (161 atoms): 24 to 28 s each on one H100.", "the whole cell's rough r²SCAN force constants, by finite differences, in our DFT code, 5 runs (161 atoms): 162 to 199 s each on one H100.", "single points in r²SCAN, HSE06, DD-PBE0, HISS, with the search for lower states, in our DFT code, 2 runs (161 atoms): 54 to 62 s each on one H100."]}